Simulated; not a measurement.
{"material": "I-42d ZnCN₂(110) on Pm-3m SrTiO₃(110)", "family": "junctions of semiconductors and insulators", "design": {"substrate": "SrTiO3", "film": "ZnCN2", "fit": 1}, "method": "One abrupt interface between two stoichiometric slabs in vacuum, at 0 K, with the film strained to the substrate. Indices are on the axes of each space group's standard setting. Each crystal was relaxed beforehand in r²SCAN+rVV10 in VASP. The learned potential PET-MAD ranked its faces and endings, and with D3 chose the arrangement, and but for magnetic metals and some other magnets set the film's thinning and inner displacements and each slab's far face, which DFT holds as they are. r²SCAN+rVV10 in our DFT code (PAW, 480 eV, dipole correction) relaxed up to 6 Å on each side of the interface, and the same atoms of each slab alone, for up to three pairs of endings. The values are those of the pair with the highest work of separation less the cost of its two cuts, which is the potential's less what the bare slabs gain in DFT. Band edges are those of the unstrained bulk crystals in HSE06, plus any spin–orbit shift from r²SCAN in VASP, lined up by the atoms' potentials in each slab's middle, and followed to the interface along any field there.", "check_against_measurements": {"summary": "The valence offsets were compared with published measurements on 103 pairs, whatever face was measured, and the conduction offsets on 40, many of them derived from measured gaps. They were 0.91 and 0.93 eV off (root mean square). Half of the valence offsets were within 0.38 eV, but 19 missed by over 1 eV, and the worst by 3.9 eV. Sorted afterwards, those with a face that is said to be made neutral by a partly filled plane, or with a warning of a field, did no better than predicting no change, and those with a gap of over 6 eV were about 1.2 eV off. The work and the dipole are unchecked. About a fifth of the library was added after this comparison: most of its magnets, ordered alloys and semimetals, every crystal of over 24 atoms, and those with Pr, Nd or a noble gas.", "properties": {"valence offset": {"bar": "missed, with a mean error in a change of 0.92 eV, against a bar of 0.35 and 1.76 for predicting no change", "least_change_taken_as_resolved": "0.95 eV"}, "conduction offset": {"bar": "missed, with a mean error in a change of 0.70 eV, against a bar of 0.35 and 1.42 for predicting no change", "least_change_taken_as_resolved": "0.95 eV"}}}, "known_limit": "Our DFT code often warns that a k-mesh, which is shifted off Γ, lacks the crystal's symmetry. For 107 bulk crystals with that warning, the HSE06 gaps were within 0.1 eV of VASP's. Its effect on the slabs is untested.", "warnings": ["Nothing tests how far the two crystals would react in time, or whether this interface could be grown. Other faces, endings or oxygen contents can give very different values."], "caution": "Some of these results are doubtful; see the notes after them.", "substrate": {"formula": "SrTiO3", "space_group": "Pm-3m", "lattice_lengths_A": [3.902, 3.902, 3.902], "face": "(110)", "cells_in_the_ending": 1, "outer_planes_before_relaxing": "O, SrTiO at 1.4 Å, O₂ at 2.8 Å (the cut goes through a plane of O₂, and leaves it partly filled, with O)", "on_the_relaxed_bare_face": "each element's outermost atom lies at a depth of 0.0 Å for O, 1.0 Å for Ti and 1.0 Å for Sr", "hse06_gap_eV": 3.34, "r2scan_rvv10_gap_without_spin_orbit_coupling_eV": 2.27, "spin_orbit_coupling_included": true, "bare_ionisation_energy_eV": 7.16, "bare_electron_affinity_eV": 3.83}, "film": {"formula": "ZnCN2", "space_group": "I-42d", "lattice_lengths_A": [8.693, 8.693, 5.449], "face": "(110)", "cells_in_the_ending": 1, "outer_planes_before_relaxing": "N, ZnC at 0.5 Å, N₂ at 0.8 Å, ZnC at 1.1 Å", "on_the_relaxed_bare_face": "each element's outermost atom lies at a depth of 0.0 Å for N, 0.2 Å for C and 0.8 Å for Zn", "note": "The lattice lengths are the unstrained crystal's, and the bare levels the strained film's.", "hse06_gap_eV": 4.92, "r2scan_rvv10_gap_without_spin_orbit_coupling_eV": 3.79, "spin_orbit_coupling_included": true, "bare_ionisation_energy_eV": 7.48, "bare_electron_affinity_eV": 2.56}, "fit": "2 cells of ZnCN₂(110) on 3 of SrTiO₃(110), with [001] along [1-10], in 64.6 Å² and 201 atoms; the film is strained by +1.3% and −4.8% in the plane and +0.4% along its normal", "values": {"valence_offset_eV": 1.07, "conduction_offset_eV": 2.65, "work_of_separation_J_per_m2": 0.89, "shortest_distance_across_A": 1.97, "interface_dipole_eV": 1.38, "alignment": "staggered (type II), with the lower conduction edge in SrTiO₃ and the higher valence edge in ZnCN₂"}, "standard_errors": {}, "definitions": {"valence_offset_eV": "The film's valence edge less the substrate's.", "conduction_offset_eV": "The film's conduction edge less the substrate's.", "work_of_separation_J_per_m2": "The energy to part the interface into two relaxed slabs, with the film still strained.", "shortest_distance_across_A": "The shortest distance between an atom of the substrate and one of the film.", "interface_dipole_eV": "How far joining raises the film's levels against the substrate's, from where a common vacuum level puts them."}, "search": ["the learned potential PET-MAD, with D3's dispersion, relaxed 32 placings, and has a work of separation of 0.85 J/m² for this one", "SrTiO₃ ends, before relaxing and in one cell of its face, in O, SrTiO at 1.4 Å, O₂ at 2.8 Å (the cut goes through a plane of O₂, and leaves it partly filled, with O)", "ZnCN₂ ends, before relaxing and in one cell of its face, in N, ZnC at 0.5 Å, N₂ at 0.8 Å, ZnC at 1.1 Å"], "other_endings": [], "bonding": "shortest distance across 1.97 Å (Zn–O, the film's atom first); contacts within 1.17 times their covalent radii and 0.7 Å of both atoms' shortest: Zn–O 3.1 per nm² at 1.97–2.04 Å, N–Ti 3.1 per nm² at 2.40–2.46 Å, C–Sr 1.5 per nm² at 2.83 Å, N–Sr 4.6 per nm² at 2.85–2.96 Å", "structure": {"cell_A": [[0.0, 5.518, 0.0], [-11.706, 0.0, 0.0], [0.0, 0.0, 50.4]], "symbols": "O Sr Ti O O O Sr Ti O O O Sr Ti O O O Sr Ti O O O Sr Ti O O O Sr Ti O O O Sr Ti O O O Sr Ti O O O Sr Ti O O O Sr Ti O O O Sr Ti O O O Sr Ti O O O Sr Ti O O O Sr Ti O O O Sr Ti O O O Sr Ti O O O Sr Ti O O O Sr Ti O O O Sr Ti O O O Sr Ti O O O Sr Ti O O N C Zn N N Zn C N N C Zn N N Zn C N N C Zn N N Zn C N N C Zn N N Zn C N N C Zn N N Zn C N N C Zn N N Zn C N N C Zn N N Zn C N N C Zn N N Zn C N N C Zn N N Zn C N N C Zn N N Zn C N N C Zn N N Zn C N N C Zn N N Zn C N", "substrate_atoms": 105, "positions_from_the_learned_potential_A": [[-5.85, 4.44, 6.91], [-7.8, 0.07, 8.0], [-5.85, 3.03, 7.94], [-7.8, 2.6, 7.82], [-5.85, 1.2, 9.23], [-5.85, 3.96, 9.49], [-7.8, 2.79, 10.77], [-5.85, 0.07, 10.72], [-7.8, 5.5, 10.73], [-5.85, 4.14, 12.11], [-5.85, 1.38, 12.11], [-7.8, 0.0, 13.49], [-5.85, 2.76, 13.49], [-7.8, 2.76, 13.49], [-5.85, 1.38, 14.87], [-5.85, 4.14, 14.87], [-7.8, 2.76, 16.25], [-5.85, 0.0, 16.25], [-7.8, 0.0, 16.25], [-5.85, 4.14, 17.63], [-5.85, 1.38, 17.63], [-7.8, 0.0, 19.01], [-5.85, 2.76, 19.01], [-7.8, 2.76, 19.01], [-5.84, 1.43, 20.48], [-5.85, 4.21, 20.31], [-7.86, 2.77, 21.72], [-5.86, 0.06, 21.78], [-7.82, 5.47, 21.82], [-5.88, 3.93, 22.9], [-5.87, 1.17, 23.33], [-7.83, 0.05, 24.54], [-5.84, 3.0, 24.4], [-7.78, 2.71, 24.46], [-5.78, 4.46, 25.51], [-1.95, 4.44, 6.91], [-3.9, 0.07, 8.0], [-1.95, 3.03, 7.94], [-3.9, 2.6, 7.82], [-1.95, 1.2, 9.23], [-1.95, 3.96, 9.49], [-3.9, 2.79, 10.77], [-1.95, 0.07, 10.72], [-3.9, 5.5, 10.73], [-1.95, 4.14, 12.11], [-1.95, 1.38, 12.11], [-3.9, 0.0, 13.49], [-1.95, 2.76, 13.49], [-3.9, 2.76, 13.49], [-1.95, 1.38, 14.87], [-1.95, 4.14, 14.87], [-3.9, 2.76, 16.25], [-1.95, 0.0, 16.25], [-3.9, 0.0, 16.25], [-1.95, 4.14, 17.63], [-1.95, 1.38, 17.63], [-3.9, 0.0, 19.01], [-1.95, 2.76, 19.01], [-3.9, 2.76, 19.01], [-1.97, 1.37, 20.44], [-1.97, 4.13, 20.36], [-3.84, 2.79, 21.73], [-1.93, 0.02, 21.8], [-3.89, 5.46, 21.84], [-1.78, 3.91, 23.04], [-1.89, 1.19, 23.27], [-3.85, 0.14, 24.51], [-1.97, 2.92, 24.61], [-3.93, 2.72, 24.39], [-2.0, 4.39, 25.59], [-9.75, 4.44, 6.91], [-11.7, 0.07, 8.0], [-9.75, 3.03, 7.94], [-11.7, 2.6, 7.82], [-9.75, 1.2, 9.23], [-9.76, 3.96, 9.49], [-11.7, 2.79, 10.77], [-9.75, 0.07, 10.72], [-11.71, 5.5, 10.73], [-9.76, 4.14, 12.11], [-9.76, 1.38, 12.11], [0.0, 0.0, 13.49], [-9.76, 2.76, 13.49], [0.0, 2.76, 13.49], [-9.76, 1.38, 14.87], [-9.76, 4.14, 14.87], [0.0, 2.76, 16.25], [-9.76, 0.0, 16.25], [0.0, 0.0, 16.25], [-9.76, 4.14, 17.63], [-9.76, 1.38, 17.63], [0.0, 0.0, 19.01], [-9.76, 2.76, 19.01], [0.0, 2.76, 19.01], [-9.74, 1.39, 20.45], [-9.73, 4.15, 20.33], [-0.0, 2.72, 21.68], [-9.78, 5.51, 21.8], [-11.7, 5.49, 21.69], [-9.88, 3.86, 22.98], [-9.81, 1.13, 23.31], [-0.02, 5.47, 24.51], [-9.7, 2.87, 24.58], [-0.05, 2.42, 25.02], [-9.82, 4.31, 25.51], [-5.67, 1.82, 43.49], [-5.29, 2.93, 43.31], [-3.04, 4.21, 42.69], [-4.87, 4.1, 43.16], [-2.02, 2.6, 42.73], [-5.87, 0.15, 42.62], [-2.33, 1.48, 42.36], [-2.55, 0.37, 41.92], [-5.59, 0.31, 40.57], [-5.83, 1.44, 40.17], [-2.25, 0.13, 39.94], [-6.15, 2.56, 39.81], [-3.25, 3.97, 39.67], [-5.24, 4.26, 39.45], [-2.9, 2.86, 39.31], [-2.61, 1.75, 38.91], [-5.49, 4.51, 37.47], [-5.13, 0.09, 37.05], [-2.77, 1.49, 36.92], [-4.73, 1.17, 36.67], [-1.8, 5.31, 36.64], [-5.7, 2.86, 36.39], [-2.2, 4.22, 36.26], [-2.57, 3.13, 35.84], [-5.64, 3.08, 34.39], [-5.85, 4.21, 33.98], [-2.26, 2.88, 33.84], [-6.13, 5.34, 33.61], [-3.2, 1.2, 33.53], [-5.19, 1.5, 33.3], [-2.92, 0.07, 33.16], [-2.72, 4.46, 32.75], [-5.47, 1.75, 31.33], [-5.21, 2.88, 30.93], [-2.88, 4.21, 30.74], [-4.87, 3.99, 30.57], [-1.92, 2.54, 30.38], [-5.84, 0.14, 30.29], [-2.22, 1.41, 30.03], [-2.46, 0.28, 29.64], [-5.54, 0.44, 28.32], [-6.0, 1.49, 27.89], [-2.36, 5.44, 27.61], [-6.45, 2.54, 27.46], [-3.47, 3.71, 27.73], [-5.38, 4.22, 27.42], [-3.09, 2.67, 27.21], [-2.69, 1.67, 26.62], [-11.52, 4.58, 43.49], [-11.14, 0.18, 43.31], [-8.89, 1.45, 42.69], [-10.73, 1.35, 43.16], [-7.87, 5.36, 42.73], [-0.02, 2.91, 42.62], [-8.18, 4.24, 42.36], [-8.4, 3.13, 41.92], [-11.45, 3.07, 40.57], [-11.69, 4.2, 40.17], [-8.11, 2.89, 39.94], [-0.29, 5.32, 39.81], [-9.1, 1.22, 39.67], [-11.09, 1.5, 39.45], [-8.75, 0.1, 39.31], [-8.46, 4.51, 38.91], [-11.35, 1.75, 37.47], [-10.98, 2.84, 37.05], [-8.63, 4.24, 36.92], [-10.58, 3.93, 36.67], [-7.66, 2.55, 36.64], [-11.55, 0.1, 36.39], [-8.06, 1.47, 36.26], [-8.42, 0.37, 35.84], [-11.5, 0.32, 34.39], [-11.7, 1.45, 33.98], [-8.12, 0.12, 33.84], [-0.28, 2.58, 33.61], [-9.05, 3.96, 33.53], [-11.04, 4.26, 33.3], [-8.77, 2.83, 33.16], [-8.57, 1.7, 32.75], [-11.31, 4.53, 31.32], [-11.07, 0.13, 30.89], [-8.76, 1.47, 30.77], [-10.74, 1.24, 30.48], [-7.79, 5.3, 30.53], [-11.67, 2.95, 30.2], [-8.14, 4.19, 30.16], [-8.45, 3.09, 29.72], [-11.43, 3.48, 28.27], [-11.65, 4.61, 27.84], [-8.38, 3.23, 27.68], [-0.27, 0.18, 27.41], [-9.36, 1.75, 26.68], [-11.37, 2.0, 26.99], [-8.87, 0.66, 27.12], [-8.33, 5.19, 27.49]], "relaxed_positions_A": [[-5.85, 4.44, 6.91], [-7.8, 0.07, 8.0], [-5.85, 3.03, 7.94], [-7.8, 2.6, 7.82], [-5.85, 1.2, 9.23], [-5.85, 3.96, 9.49], [-7.8, 2.79, 10.77], [-5.85, 0.07, 10.72], [-7.8, 5.5, 10.73], [-5.85, 4.14, 12.11], [-5.85, 1.38, 12.11], [-7.8, 0.0, 13.49], [-5.85, 2.76, 13.49], [-7.8, 2.76, 13.49], [-5.85, 1.38, 14.87], [-5.85, 4.14, 14.87], [-7.8, 2.76, 16.25], [-5.85, 0.0, 16.25], [-7.8, 0.0, 16.25], [-5.85, 4.14, 17.63], [-5.85, 1.38, 17.63], [-7.8, 0.0, 19.01], [-5.85, 2.76, 19.01], [-7.8, 2.76, 19.01], [-5.85, 1.44, 20.48], [-5.85, 4.21, 20.31], [-7.86, 2.77, 21.73], [-5.86, 0.06, 21.78], [-7.82, 5.47, 21.81], [-5.89, 3.93, 22.9], [-5.87, 1.17, 23.33], [-7.83, 0.05, 24.56], [-5.84, 3.0, 24.4], [-7.78, 2.72, 24.46], [-5.78, 4.48, 25.5], [-1.95, 4.44, 6.91], [-3.9, 0.07, 8.0], [-1.95, 3.03, 7.94], [-3.9, 2.6, 7.82], [-1.95, 1.2, 9.23], [-1.95, 3.96, 9.49], [-3.9, 2.79, 10.77], [-1.95, 0.07, 10.72], [-3.9, 5.5, 10.73], [-1.95, 4.14, 12.11], [-1.95, 1.38, 12.11], [-3.9, 0.0, 13.49], [-1.95, 2.76, 13.49], [-3.9, 2.76, 13.49], [-1.95, 1.38, 14.87], [-1.95, 4.14, 14.87], [-3.9, 2.76, 16.25], [-1.95, 0.0, 16.25], [-3.9, 0.0, 16.25], [-1.95, 4.14, 17.63], [-1.95, 1.38, 17.63], [-3.9, 0.0, 19.01], [-1.95, 2.76, 19.01], [-3.9, 2.76, 19.01], [-1.98, 1.38, 20.43], [-1.97, 4.13, 20.36], [-3.85, 2.79, 21.73], [-1.93, 0.02, 21.79], [-3.89, 5.46, 21.84], [-1.78, 3.93, 23.05], [-1.9, 1.21, 23.27], [-3.85, 0.14, 24.49], [-1.98, 2.92, 24.61], [-3.93, 2.73, 24.38], [-2.0, 4.39, 25.59], [-9.75, 4.44, 6.91], [-11.7, 0.07, 8.0], [-9.75, 3.03, 7.94], [-11.7, 2.6, 7.82], [-9.75, 1.2, 9.23], [-9.76, 3.96, 9.49], [-11.7, 2.79, 10.77], [-9.75, 0.07, 10.72], [-11.71, 5.5, 10.73], [-9.76, 4.14, 12.11], [-9.76, 1.38, 12.11], [0.0, 0.0, 13.49], [-9.76, 2.76, 13.49], [0.0, 2.76, 13.49], [-9.76, 1.38, 14.87], [-9.76, 4.14, 14.87], [0.0, 2.76, 16.25], [-9.76, 0.0, 16.25], [0.0, 0.0, 16.25], [-9.76, 4.14, 17.63], [-9.76, 1.38, 17.63], [0.0, 0.0, 19.01], [-9.76, 2.76, 19.01], [0.0, 2.76, 19.01], [-9.74, 1.39, 20.45], [-9.74, 4.15, 20.33], [-0.01, 2.72, 21.69], [-9.77, 5.51, 21.8], [-11.71, 5.5, 21.69], [-9.89, 3.87, 22.98], [-9.81, 1.14, 23.31], [-0.02, 5.46, 24.5], [-9.7, 2.87, 24.58], [-0.06, 2.41, 25.01], [-9.84, 4.31, 25.5], [-5.68, 1.81, 43.5], [-5.3, 2.92, 43.32], [-3.05, 4.2, 42.71], [-4.88, 4.09, 43.17], [-2.03, 2.59, 42.75], [-5.88, 0.13, 42.64], [-2.34, 1.47, 42.38], [-2.56, 0.36, 41.93], [-5.6, 0.3, 40.59], [-5.84, 1.43, 40.19], [-2.26, 0.12, 39.96], [-6.16, 2.55, 39.82], [-3.26, 3.96, 39.69], [-5.25, 4.25, 39.47], [-2.91, 2.85, 39.33], [-2.62, 1.74, 38.93], [-5.5, 4.5, 37.49], [-5.14, 0.07, 37.06], [-2.78, 1.47, 36.93], [-4.74, 1.16, 36.69], [-1.81, 5.3, 36.66], [-5.71, 2.85, 36.41], [-2.21, 4.21, 36.27], [-2.58, 3.12, 35.85], [-5.65, 3.07, 34.4], [-5.86, 4.2, 34.0], [-2.27, 2.87, 33.86], [-6.14, 5.33, 33.63], [-3.21, 1.19, 33.54], [-5.2, 1.49, 33.31], [-2.93, 0.06, 33.17], [-2.73, 4.45, 32.77], [-5.48, 1.74, 31.34], [-5.2, 2.86, 30.94], [-2.86, 4.2, 30.74], [-4.86, 3.97, 30.57], [-1.9, 2.52, 30.39], [-5.82, 0.13, 30.3], [-2.22, 1.4, 30.03], [-2.47, 0.26, 29.63], [-5.51, 0.44, 28.32], [-5.99, 1.48, 27.88], [-2.35, 5.41, 27.58], [-6.44, 2.53, 27.44], [-3.47, 3.68, 27.74], [-5.36, 4.22, 27.41], [-3.09, 2.65, 27.2], [-2.68, 1.65, 26.6], [-11.53, 4.57, 43.5], [-11.15, 0.16, 43.32], [-8.9, 1.44, 42.71], [-10.74, 1.33, 43.17], [-7.88, 5.35, 42.75], [-0.03, 2.89, 42.64], [-8.19, 4.23, 42.38], [-8.41, 3.12, 41.93], [-11.46, 3.06, 40.59], [-11.7, 4.19, 40.19], [-8.12, 2.87, 39.96], [-0.3, 5.31, 39.82], [-9.11, 1.2, 39.69], [-11.1, 1.49, 39.47], [-8.76, 0.09, 39.33], [-8.47, 4.5, 38.93], [-11.36, 1.74, 37.49], [-10.99, 2.83, 37.06], [-8.64, 4.23, 36.93], [-10.59, 3.92, 36.69], [-7.67, 2.54, 36.66], [-11.56, 0.09, 36.41], [-8.07, 1.45, 36.27], [-8.43, 0.36, 35.85], [-11.51, 0.31, 34.4], [-11.71, 1.44, 34.0], [-8.13, 0.11, 33.86], [-0.29, 2.57, 33.63], [-9.07, 3.95, 33.54], [-11.05, 4.25, 33.31], [-8.79, 2.82, 33.17], [-8.58, 1.69, 32.77], [-11.32, 4.53, 31.33], [-11.06, 0.12, 30.89], [-8.74, 1.46, 30.78], [-10.72, 1.22, 30.48], [-7.78, 5.28, 30.54], [-11.65, 2.93, 30.2], [-8.13, 4.18, 30.16], [-8.43, 3.08, 29.71], [-11.41, 3.47, 28.26], [-11.63, 4.61, 27.85], [-8.38, 3.23, 27.67], [-0.26, 0.19, 27.44], [-9.36, 1.75, 26.67], [-11.38, 2.01, 26.98], [-8.87, 0.67, 27.11], [-8.31, 5.19, 27.45]], "largest_force_eV_per_A": 0.067}, "notes_on_the_results": {"warnings": ["SrTiO₃'s bare levels, and so the dipole, are those of its partly filled plane, and may be far from a real surface's. So may the line-up, where the crystals hardly bond."]}, "run_times": ["structure search with the learned potential PET-MAD and D3 (201 atoms): 616 s on 16 vCPUs (Intel Xeon).", "r²SCAN+rVV10 potentials and edges of a bulk crystal in our DFT code, 2 runs (5 to 16 atoms): 4 to 10 s each on 16 vCPUs (AMD EPYC).", "HSE06 band edges of a bulk crystal in our DFT code, 2 runs (5 to 16 atoms): 5 to 15 s each on 16 vCPUs (AMD EPYC, Intel Xeon).", "r²SCAN+rVV10 relaxation of a slab in our DFT code, 3 runs (96 to 201 atoms): 71 to 446 s each on 16 vCPUs (AMD EPYC, Intel Xeon).", "r²SCAN+rVV10 single point of a slab in our DFT code, 3 runs (96 to 201 atoms): 27 to 161 s each on 16 vCPUs (AMD EPYC)."]}